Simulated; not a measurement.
{"formula": "FrAsS3", "space_group": "Immm", "property": "orbital make-up of the electronic states", "method": {"name": "r²SCAN+rVV10, with Löwdin's projections of the states", "program": "our DFT code", "known_error": "In our tests on 61 crystals, our DFT code and VASP agreed within 0.05 eV on a centre and 1 point on a share nine times in ten, but another choice of orbitals often changes a share by 10 to 60% of itself, and typically moves a centre by 0.1 eV, or by 0.3 for an early metal's d and 0.7 for a metal's p."}, "notes": ["Our DFT code projects the states on free atoms' orbitals, made orthogonal by Löwdin's method, and our own script averages over energy, so counts and shares are approximate.", "A shell's centre is the mean energy of the middle 80% of its filled states, over all its element's atoms, and its marks are the means around their 10% and 90% points. Its count includes its share of the bonds, so a formally empty shell has one too.", "Energies are from the valence-band top, and states are counted down to −17 eV. A shell may have gaps between its marks, so its centre is a mean and needn't be a level. Weight in a distant band can pull a mark far out, and the centre too.", "The shares of the highest filled and the lowest empty state are means over any states that are degenerate with them. Those within 0.3 eV can differ, since a flatter band nearby can outweigh that state.", "The rest of the states lies in shells that aren't named, such as most elements' outer s, or in no orbital, as between the atoms. Most metals' empty p shells aren't projected on, so their neighbours' counts and shares take in part of that weight.", "The values leave out spin–orbit coupling.", "The remaining notes are on the crystal's structure and ground state.", "Nearly all the compounds of Fr from which the hull is built are copies of like elements' compounds, so a missing competing phase is likelier than usual.", "The gap in r²SCAN+rVV10 is typically 20 to 30% too narrow, by our tests."], "values": {"filled_shells": {"As 4s": {"electrons_per_atom": 1.4, "centre_eV": -12.68, "lower_mark_eV": -15.8, "upper_mark_eV": -7.6}, "As 4p": {"electrons_per_atom": 2.8, "centre_eV": null, "lower_mark_eV": null, "upper_mark_eV": -3.0}, "S 3p": {"electrons_per_atom": 4.6, "centre_eV": -1.7, "lower_mark_eV": -5.5, "upper_mark_eV": -0.3}}, "shares_within_0.3_eV_of_the_valence_band_top_percent": {"S 3p": 98, "the rest": 2}, "shares_within_0.3_eV_of_the_conduction_band_bottom_percent": {"S 3p": 62, "As 4s": 21, "As 4p": 11, "the rest": 6}, "shares_of_the_highest_filled_state_percent": {"S 3p": 98, "the rest": 2}, "shares_of_the_lowest_empty_state_percent": {"S 3p": 66, "As 4s": 24, "As 4p": 5, "the rest": 5}}, "structure": {"cell": {"a": 7.317, "b": 8.806, "c": 9.851}, "sites": [["Fr", "4g", 0, 0.2641, 0], ["As", "4i", 0, 0, 0.34], ["S", "4h", 0, 0.1878, 0.5], ["S", "8m", 0.247, 0, 0.2321]], "relaxed_in": "r²SCAN+rVV10", "starting_structure": "a guess, made by putting other elements into another crystal's structure, with its cell estimated from like compounds, by learned potentials and a fit to DFT's volumes"}, "ground_state": {"method": "r²SCAN+rVV10", "program": "our DFT code", "energy_above_hull_meV_per_atom": 32, "magnetic_order": "none"}, "notes_on_the_results": {"notes": ["Part of As 4p lies far down, among the s bands, which pull its lower mark down to −12.5 eV, and can pull its centre too, which comes out at −6.41 eV, so neither is given as a value."]}, "run_times": {"this_property": ["Our DFT code, r²SCAN+rVV10 single point with density of states (10 atoms, 5×5×5 k-mesh, 10×10×10 k-mesh for the density of states): 39 s on 16 vCPUs (Intel Xeon)."]}}